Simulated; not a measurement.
{"material": "Fd-3m Si(100) on P-3m1 Sm₂O₂S(01-11)", "family": "junctions of semiconductors and insulators", "design": {"substrate": "Sm2O2S", "film": "Si", "fit": 1}, "method": "One abrupt interface between two stoichiometric slabs in vacuum, at 0 K, with the film strained to the substrate. Indices are on the axes of each space group's standard setting. Each crystal was relaxed beforehand in r²SCAN+rVV10 in VASP. The learned potential PET-MAD ranked its faces and endings, and with D3 chose the arrangement, and but for magnetic metals and some other magnets set the film's thinning and inner displacements and each slab's far face, which DFT holds as they are. r²SCAN+rVV10 in our DFT code (PAW, 480 eV, dipole correction) relaxed up to 6 Å on each side of the interface, and the same atoms of each slab alone, for up to three pairs of endings. The values are those of the pair with the highest work of separation less the cost of its two cuts, which is the potential's less what the bare slabs gain in DFT. Band edges are those of the unstrained bulk crystals in HSE06, plus any spin–orbit shift from r²SCAN in VASP, lined up by the atoms' potentials in each slab's middle, and followed to the interface along any field there.", "check_against_measurements": {"summary": "The valence offsets were compared with published measurements on 103 pairs, whatever face was measured, and the conduction offsets on 40, many of them derived from measured gaps. They were 0.91 and 0.93 eV off (root mean square). Half of the valence offsets were within 0.38 eV, but 19 missed by over 1 eV, and the worst by 3.9 eV. Sorted afterwards, those with a face that is said to be made neutral by a partly filled plane, or with a warning of a field, did no better than predicting no change, and those with a gap of over 6 eV were about 1.2 eV off. The work and the dipole are unchecked. About a fifth of the library was added after this comparison: most of its magnets, ordered alloys and semimetals, every crystal of over 24 atoms, and those with Pr, Nd or a noble gas.", "properties": {"valence offset": {"bar": "missed, with a mean error in a change of 0.92 eV, against a bar of 0.35 and 1.76 for predicting no change", "least_change_taken_as_resolved": "0.95 eV"}, "conduction offset": {"bar": "missed, with a mean error in a change of 0.70 eV, against a bar of 0.35 and 1.42 for predicting no change", "least_change_taken_as_resolved": "0.95 eV"}}}, "known_limit": "Where our DFT code holds a lanthanide's 4f shell in the core, it uses pslibrary's PAW files with an added f projector. That projector was set by agreement with VASP, so a repeat in VASP isn't wholly independent. Our DFT code often warns that a k-mesh, which is shifted off Γ, lacks the crystal's symmetry. For 107 bulk crystals with that warning, the HSE06 gaps were within 0.1 eV of VASP's. Its effect on the slabs is untested.", "warnings": ["The 4f electrons of Sm are held in the core, as for a trivalent atom, by pslibrary's PAW files with an added f projector that was set by agreement with VASP.", "Nothing tests how far the two crystals would react in time, or whether this interface could be grown. Other faces, endings or oxygen contents can give very different values."], "caution": "Some of these results are doubtful; see the notes after them.", "substrate": {"formula": "Sm2O2S", "space_group": "P-3m1", "lattice_lengths_A": [3.892, 3.892, 6.72], "face": "(01-11)", "cells_in_the_ending": 1, "outer_planes_before_relaxing": "O, SmS at 0.8 Å, Sm at 1.0 Å, O at 1.8 Å", "on_the_relaxed_bare_face": "each element's outermost atom lies at a depth of 0.0 Å for O, 0.6 Å for Sm and 0.6 Å for S", "hse06_gap_eV": 3.93, "r2scan_rvv10_gap_without_spin_orbit_coupling_eV": 3.23, "spin_orbit_coupling_included": true, "bare_ionisation_energy_eV": 5.82, "bare_electron_affinity_eV": 1.89}, "film": {"formula": "Si", "space_group": "Fd-3m", "lattice_lengths_A": [5.431, 5.431, 5.431], "face": "(100)", "cells_in_the_ending": 1, "outer_planes_before_relaxing": "Si, Si at 1.4 Å, Si at 2.7 Å", "note": "The lattice lengths are the unstrained crystal's, and the bare levels the strained film's.", "hse06_gap_eV": 1.12, "r2scan_rvv10_gap_without_spin_orbit_coupling_eV": 0.72, "spin_orbit_coupling_included": false, "bare_ionisation_energy_eV": 5.54, "bare_electron_affinity_eV": 4.42}, "fit": "4 cells of Si(100) on 2 of Sm₂O₂S(01-11), with [011] along [2-1-10], in 58.5 Å² and 136 atoms; the film is strained by +1.3% and −2.1% in the plane and +0.4% along its normal", "values": {"valence_offset_eV": 2.29, "conduction_offset_eV": -0.53, "work_of_separation_J_per_m2": 1.35, "shortest_distance_across_A": 1.71, "interface_dipole_eV": 2.01, "alignment": "straddling (type I), with the lower conduction edge in Si and the higher valence edge in Si"}, "standard_errors": {}, "definitions": {"valence_offset_eV": "The film's valence edge less the substrate's.", "conduction_offset_eV": "The film's conduction edge less the substrate's.", "work_of_separation_J_per_m2": "The energy to part the interface into two relaxed slabs, with the film still strained.", "shortest_distance_across_A": "The shortest distance between an atom of the substrate and one of the film.", "interface_dipole_eV": "How far joining raises the film's levels against the substrate's, from where a common vacuum level puts them."}, "search": ["the learned potential PET-MAD, with D3's dispersion, relaxed 32 placings, and has a work of separation of 1.31 J/m² for this one", "Sm₂O₂S ends, before relaxing and in one cell of its face, in O, SmS at 0.8 Å, Sm at 1.0 Å, O at 1.8 Å", "Si ends, before relaxing and in one cell of its face, in Si, Si at 1.4 Å, Si at 2.7 Å", "the far face of Si, away from the interface, is capped with hydrogen, which the count of atoms includes", "the potential has no spin, and was given Y in place of Sm"], "other_endings": [], "bonding": "shortest distance across 1.71 Å (Si–O, the film's atom first); contacts within 1.17 times their covalent radii and 0.7 Å of both atoms' shortest: Si–O 3.4 per nm² at 1.71 Å, Si–Sm 3.4 per nm² at 2.93 Å", "structure": {"cell_A": [[3.892, 0.0, 0.0], [0.0, 15.036, 0.0], [0.0, 0.0, 56.0]], "symbols": "O Sm S Sm O O Sm S Sm O O Sm S Sm O O Sm S Sm O O Sm S Sm O O Sm S Sm O O Sm S Sm O O Sm S Sm O O Sm S Sm O O Sm S Sm O O Sm S Sm O O Sm S Sm O Si Si Si Si Si Si Si Si Si Si Si Si Si Si Si Si Si H H Si Si Si Si Si Si Si Si Si Si Si Si Si Si Si Si Si H H Si Si Si Si Si Si Si Si Si Si Si Si Si Si Si Si Si H H Si Si Si Si Si Si Si Si Si Si Si Si Si Si Si Si Si H H", "substrate_atoms": 60, "positions_from_the_learned_potential_A": [[3.89, 3.27, 7.54], [1.94, 2.3, 8.08], [0.0, 14.96, 8.08], [3.89, 5.28, 8.47], [1.95, 4.32, 9.15], [1.95, 1.73, 10.24], [3.89, 0.71, 10.89], [3.89, 6.01, 11.12], [1.95, 3.78, 11.29], [0.0, 2.79, 11.94], [3.89, 0.25, 13.09], [0.0, 6.73, 13.83], [1.95, 4.53, 13.98], [3.89, 2.34, 14.14], [1.95, 1.3, 14.88], [3.89, 6.26, 16.11], [1.95, 5.21, 16.84], [3.89, 3.02, 17.0], [1.95, 0.83, 17.15], [1.95, 7.3, 17.89], [1.97, 4.72, 19.05], [0.03, 3.73, 19.74], [1.96, 1.55, 19.94], [1.97, 6.81, 20.03], [0.02, 5.79, 20.71], [0.07, 3.32, 22.03], [2.01, 2.25, 22.66], [3.88, 15.0, 22.71], [0.1, 5.44, 22.88], [2.1, 4.48, 23.78], [1.95, 10.79, 7.54], [3.89, 9.81, 8.08], [1.95, 7.44, 8.08], [1.95, 12.8, 8.47], [3.89, 11.84, 9.15], [0.0, 9.25, 10.24], [1.95, 8.23, 10.89], [1.94, 13.53, 11.12], [0.0, 11.3, 11.29], [1.95, 10.31, 11.94], [1.95, 7.77, 13.09], [1.95, 14.24, 13.83], [0.0, 12.05, 13.98], [1.95, 9.86, 14.14], [0.0, 8.82, 14.88], [1.95, 13.78, 16.11], [0.0, 12.73, 16.84], [1.95, 10.54, 17.0], [3.89, 8.35, 17.15], [0.0, 14.82, 17.89], [3.87, 12.24, 19.05], [1.92, 11.25, 19.73], [3.87, 9.07, 19.94], [3.87, 14.32, 20.03], [1.93, 13.31, 20.7], [1.87, 10.83, 22.03], [3.82, 9.77, 22.65], [1.96, 7.48, 22.71], [1.84, 12.96, 22.87], [3.74, 12.0, 23.78], [2.92, 12.84, 47.06], [0.97, 12.51, 45.79], [0.98, 14.39, 44.41], [2.93, 14.41, 43.07], [2.92, 12.53, 41.69], [0.98, 12.53, 40.35], [0.98, 14.41, 38.96], [2.92, 14.41, 37.62], [2.92, 12.53, 36.24], [0.98, 12.53, 34.9], [0.98, 14.41, 33.51], [2.92, 14.41, 32.17], [2.92, 12.53, 30.79], [0.99, 12.57, 29.45], [1.07, 14.4, 27.96], [3.04, 14.44, 26.54], [3.69, 12.39, 25.46], [2.93, 12.33, 48.46], [2.92, 14.31, 47.24], [2.92, 9.08, 47.06], [0.97, 8.75, 45.79], [0.98, 10.63, 44.41], [2.93, 10.65, 43.07], [2.92, 8.77, 41.69], [0.98, 8.77, 40.35], [0.98, 10.65, 38.96], [2.92, 10.65, 37.62], [2.92, 8.77, 36.24], [0.98, 8.77, 34.9], [0.98, 10.65, 33.51], [2.92, 10.65, 32.17], [2.92, 8.77, 30.79], [0.98, 8.73, 29.44], [1.08, 10.66, 28.15], [3.05, 10.62, 26.82], [3.02, 8.89, 25.3], [2.93, 8.57, 48.46], [2.92, 10.55, 47.24], [2.92, 5.32, 47.06], [0.97, 4.99, 45.79], [0.98, 6.88, 44.41], [2.93, 6.89, 43.07], [2.92, 5.01, 41.69], [0.98, 5.01, 40.35], [0.98, 6.89, 38.96], [2.92, 6.89, 37.62], [2.92, 5.01, 36.24], [0.98, 5.01, 34.9], [0.98, 6.89, 33.51], [2.92, 6.89, 32.17], [2.92, 5.01, 30.79], [0.96, 5.06, 29.45], [0.89, 6.89, 27.96], [2.81, 6.92, 26.53], [2.16, 4.87, 25.46], [2.93, 4.81, 48.46], [2.92, 6.79, 47.24], [2.92, 1.56, 47.06], [0.97, 1.23, 45.79], [0.98, 3.12, 44.41], [2.93, 3.13, 43.07], [2.92, 1.25, 41.69], [0.98, 1.25, 40.35], [0.98, 3.13, 38.96], [2.92, 3.13, 37.62], [2.92, 1.25, 36.24], [0.98, 1.25, 34.9], [0.98, 3.13, 33.51], [2.92, 3.13, 32.17], [2.92, 1.25, 30.79], [0.98, 1.21, 29.44], [0.88, 3.14, 28.15], [2.8, 3.1, 26.83], [2.84, 1.37, 25.3], [2.93, 1.05, 48.46], [2.92, 3.04, 47.24]], "relaxed_positions_A": [[3.89, 3.27, 7.54], [1.94, 2.3, 8.08], [0.0, 14.96, 8.08], [3.89, 5.28, 8.47], [1.95, 4.32, 9.15], [1.95, 1.73, 10.24], [3.89, 0.71, 10.89], [3.89, 6.01, 11.12], [1.95, 3.78, 11.29], [0.0, 2.79, 11.94], [3.89, 0.25, 13.09], [0.0, 6.73, 13.83], [1.95, 4.53, 13.98], [3.89, 2.34, 14.14], [1.95, 1.3, 14.88], [3.89, 6.26, 16.11], [1.95, 5.21, 16.84], [3.89, 3.02, 17.0], [1.95, 0.83, 17.15], [1.95, 7.3, 17.89], [1.96, 4.72, 19.11], [0.01, 3.68, 19.87], [1.95, 1.52, 20.05], [1.96, 6.82, 20.15], [0.02, 5.76, 20.88], [0.02, 3.3, 22.23], [1.96, 2.17, 22.93], [3.86, 14.98, 22.88], [0.08, 5.43, 23.13], [2.06, 4.47, 24.14], [1.95, 10.79, 7.54], [3.89, 9.81, 8.08], [1.95, 7.44, 8.08], [1.95, 12.8, 8.47], [3.89, 11.84, 9.15], [0.0, 9.25, 10.24], [1.95, 8.23, 10.89], [1.94, 13.53, 11.12], [0.0, 11.3, 11.29], [1.95, 10.31, 11.94], [1.95, 7.77, 13.09], [1.95, 14.24, 13.83], [0.0, 12.05, 13.98], [1.95, 9.86, 14.14], [0.0, 8.82, 14.88], [1.95, 13.78, 16.11], [0.0, 12.73, 16.84], [1.95, 10.54, 17.0], [3.89, 8.35, 17.15], [0.0, 14.82, 17.89], [3.88, 12.24, 19.11], [1.94, 11.2, 19.87], [3.89, 9.03, 20.05], [3.88, 14.34, 20.15], [1.93, 13.28, 20.88], [1.92, 10.82, 22.23], [3.88, 9.69, 22.93], [1.97, 7.46, 22.88], [1.86, 12.95, 23.13], [3.78, 11.98, 24.14], [2.92, 12.83, 47.37], [0.97, 12.51, 46.1], [0.98, 14.39, 44.72], [2.93, 14.41, 43.38], [2.92, 12.53, 42.0], [0.98, 12.53, 40.66], [0.98, 14.4, 39.27], [2.92, 14.41, 37.93], [2.92, 12.53, 36.55], [0.98, 12.53, 35.21], [0.98, 14.4, 33.82], [2.92, 14.41, 32.48], [2.92, 12.53, 31.1], [0.99, 12.57, 29.75], [1.09, 14.4, 28.25], [3.06, 14.46, 26.81], [3.62, 12.38, 25.79], [2.92, 12.33, 48.77], [2.92, 14.31, 47.55], [2.92, 9.07, 47.37], [0.97, 8.75, 46.1], [0.98, 10.63, 44.72], [2.93, 10.65, 43.38], [2.92, 8.77, 42.0], [0.98, 8.77, 40.66], [0.98, 10.65, 39.27], [2.92, 10.65, 37.93], [2.92, 8.77, 36.55], [0.98, 8.77, 35.21], [0.98, 10.65, 33.82], [2.92, 10.65, 32.48], [2.92, 8.77, 31.1], [0.98, 8.72, 29.75], [1.06, 10.64, 28.47], [3.02, 10.58, 27.13], [2.83, 8.9, 25.56], [2.92, 8.57, 48.77], [2.92, 10.55, 47.55], [2.92, 5.31, 47.37], [0.97, 4.99, 46.1], [0.98, 6.87, 44.72], [2.93, 6.89, 43.38], [2.92, 5.01, 42.0], [0.98, 5.01, 40.66], [0.98, 6.89, 39.27], [2.92, 6.89, 37.93], [2.92, 5.01, 36.55], [0.98, 5.01, 35.21], [0.98, 6.89, 33.82], [2.92, 6.89, 32.48], [2.92, 5.01, 31.1], [0.96, 5.05, 29.75], [0.87, 6.88, 28.25], [2.79, 6.94, 26.81], [2.22, 4.86, 25.79], [2.92, 4.81, 48.77], [2.92, 6.79, 47.55], [2.92, 1.56, 47.37], [0.97, 1.23, 46.1], [0.98, 3.11, 44.72], [2.93, 3.13, 43.38], [2.92, 1.25, 42.0], [0.98, 1.25, 40.66], [0.98, 3.13, 39.27], [2.92, 3.13, 37.93], [2.92, 1.25, 36.55], [0.98, 1.25, 35.21], [0.98, 3.13, 33.82], [2.92, 3.13, 32.48], [2.92, 1.25, 31.1], [0.98, 1.2, 29.76], [0.89, 3.12, 28.47], [2.83, 3.06, 27.13], [3.01, 1.39, 25.56], [2.92, 1.05, 48.77], [2.92, 3.03, 47.55]], "largest_force_eV_per_A": 0.032}, "notes_on_the_results": {"warnings": ["Alone, the slab of Si has states deep in its gap, as a face that isn't fully reconstructed does. Its bare levels, the dipole and the work may therefore be far from a real surface's, and so may the line-up where the crystals hardly bond.", "The joined cell has next to no gap in r²SCAN, so the offsets depend on how the states there are filled."]}, "run_times": ["structure search with the learned potential PET-MAD and D3 (136 atoms): 331 s on 16 vCPUs (AMD EPYC).", "r²SCAN+rVV10 potentials and edges of a bulk crystal in our DFT code, 2 runs (2 to 5 atoms): 5 to 7 s each on 16 vCPUs (AMD EPYC, Intel Xeon).", "HSE06 band edges of a bulk crystal in our DFT code (5 atoms): 22 s on 16 vCPUs (AMD EPYC).", "HSE06 band edges of a bulk crystal in our DFT code (2 atoms): 6 s on 16 vCPUs (Intel Xeon).", "r²SCAN+rVV10 relaxation of a slab in our DFT code, 3 runs (60 to 136 atoms): 91 to 764 s each on 16 vCPUs (AMD EPYC).", "r²SCAN+rVV10 single point of a slab in our DFT code, 3 runs (60 to 136 atoms): 28 to 144 s each on 16 vCPUs (AMD EPYC)."]}